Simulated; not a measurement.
{"series": "Adsorption of compounds of Al on bare tetragonal SrTiO₃(001), SrO-ended", "what_changes": "the ligands", "about": "These values are gathered from the members' own records, and the series may have further members that aren't given here. A pair of members is compared in the methods that have both. The methods disagree on it if two put it in opposite orders, each by more than any stated margin, and it's otherwise too close to tell if one is within that margin. Signs are counted likewise. A percentage is null where the mean size is within the margin. Agreement between methods doesn't show that they're right.", "quantities": [{"quantity": "adsorption energy, in eV", "methods_and_checks": ["Plane-wave PAW DFT, with one adsorbate in a periodic slab's cell. A learned potential proposed the poses, r²SCAN+rVV10 relaxed the best, and the other functionals took its lowest structure, which they relaxed again on metals and left as it was elsewhere, so another form may be lower in them. Each value is for the lowest structure found in which the adsorbate stays whole, counted from the clean slab and the free adsorbate, and is negative for binding. A member that reacted in every start, or in effect in its lowest structure, is missing. Reactions weren't searched for and no barrier was calculated, so a member with no remark on a lower product may be only metastable too. Members can also differ in their cell, as each one's coverage shows, and unlike surfaces in their slab's thickness and in how fully they're ended."], "members": [{"member": "AlCl3", "note": "0.8 per nm²; Al bonded to the surface's O at 1.71 Å; counted from the monomer, though its vapour can be largely dimers; its class is unchecked against measurements", "r²SCAN+rVV10": -4.5, "rev-vdW-DF2": -4.1, "RPBE-D3": -4.17, "HSE06-D3": -4.82, "ωB97M-V": -4.59}, {"member": "AlMe2Cl", "note": "0.8 per nm²; Al bonded to the surface's O at 1.74 Å; counted from the monomer, though its vapour can be largely dimers; its class is unchecked against measurements", "r²SCAN+rVV10": -3.67, "rev-vdW-DF2": -3.27, "RPBE-D3": -3.33, "HSE06-D3": -3.92, "ωB97M-V": -3.72}, {"member": "AlMe3", "note": "0.8 per nm²; Al bonded to the surface's O at 1.77 Å; counted from the monomer, though its vapour can be largely dimers; its class is unchecked against measurements", "r²SCAN+rVV10": -3.2, "rev-vdW-DF2": -2.81, "RPBE-D3": -2.92, "HSE06-D3": -3.42, "ωB97M-V": -3.23}], "agreement": {"margin": 0.05, "all methods": {"on_each_member's_sign": {"agree": 3, "disagree": 0}, "on_each_pair's_order": {"agree": 3, "disagree": 0}}, "rev-vdW-DF2 against r²SCAN+rVV10": {"on_each_member's_sign": {"agree": 3, "disagree": 0}, "on_each_pair's_order": {"agree": 3, "disagree": 0}, "mean_difference": 0.397, "mean_absolute_difference_as_percent_of_the_mean_size": 10.5, "mean_absolute_difference_in_changes_between_members_as_percent_of_their_mean_size": 0.8}, "RPBE-D3 against r²SCAN+rVV10": {"on_each_member's_sign": {"agree": 3, "disagree": 0}, "on_each_pair's_order": {"agree": 3, "disagree": 0}, "mean_difference": 0.317, "mean_absolute_difference_as_percent_of_the_mean_size": 8.4, "mean_absolute_difference_in_changes_between_members_as_percent_of_their_mean_size": 4.6}, "HSE06-D3 against r²SCAN+rVV10": {"on_each_member's_sign": {"agree": 3, "disagree": 0}, "on_each_pair's_order": {"agree": 3, "disagree": 0}, "mean_difference": -0.263, "mean_absolute_difference_as_percent_of_the_mean_size": 6.9, "mean_absolute_difference_in_changes_between_members_as_percent_of_their_mean_size": 7.7}, "ωB97M-V against r²SCAN+rVV10": {"on_each_member's_sign": {"agree": 3, "disagree": 0}, "on_each_pair's_order": {"agree": 3, "disagree": 0}, "mean_difference": -0.0567, "mean_absolute_difference_as_percent_of_the_mean_size": 1.5, "mean_absolute_difference_in_changes_between_members_as_percent_of_their_mean_size": 4.6}}}]}